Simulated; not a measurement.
{"property": "segregation of a dopant, solute or vacancy to a planar fault", "host": "Cu", "host_structure": "fcc", "fault": "top of the slip by 1/6[1 1 -2] on (1 1 1)", "guest": "V on a site of Cu", "series": ["Guests on sites of Cu at the top of the slip by 1/6[1 1 -2] on (1 1 1) in fcc Cu"], "definition": "A segregation energy is that of the cell with the guest at a site, less that with it at the reference, 11.4 Å from the fault's middle. A negative one means that the fault binds the guest. The crystal has slipped by 0.53 of the vector, where its energy is highest, so a negative one lowers the barrier to slip.", "method": "r²SCAN, with plane waves and PAW, in a fixed periodic cell of 132 sites, in which the faults lie 23 Å apart and the guest 8.8 Å from its images. The learned potential PET-MAD, which knows no charge, relaxed 15 starts, with the guest or its neighbours pushed off each site. r²SCAN relaxed every atom, from each ideal site, keeping each start's symmetry, with each atomic plane's centre held sideways. The plane waves faded out smoothly about a cutoff of 450 eV, with Gaussian smearing of 0.2 eV, and energies are taken to zero width. It was relaxed on 4×4×1 k-points, and its energy is on 7×7×2. The DFT code's search for lower electronic states ran on each final structure, on the coarser mesh, and included magnetic ones. PBEsol and RPBE repeated the main sites as single points on r²SCAN's structures, at 360 and 360 eV. The structures were scaled by 0.997 for PBEsol and 1.027 for RPBE, which brings the pure host to that functional's own volume. There is no spin–orbit coupling, and no vibration or temperature. Neighbours are listed out to 3.08 Å, or to 1.22 times the nearest one's distance if that is more.", "known_errors": "These segregation energies haven't been checked against measurements. Wider or longer cells, or denser k-meshes, moved the energies of ten substitutional solutes in nonmagnetic elemental metals by 0.005 eV (5%) on average, and at most by 0.02. Larger cells weren't tried in compounds. A search with three times the starts and no symmetry changed one of 13 cases drawn at random, none of them an interstitial, by over 0.01 eV. That was Ni in TiN, by 0.06, which can leave its site in several directions. A metal's expansion is an estimate, corrected by the finer mesh's stress and a guessed stiffness, and can differ by 0.05 Å from its relaxed structure's.", "segregation_energy_on_the_site_nearest_the_fault's_middle_eV": {"r2SCAN": -0.021, "PBEsol": 0.0, "RPBE": -0.004}, "agreement": "A method is within 0.01 of zero, so the sign is unsure. They span 0.021, or 252% of their mean size.", "sites": [{"height_ang": -1.06, "segregation_energy_eV": {"r2SCAN": -0.021, "PBEsol": 0.0, "RPBE": -0.004}, "r2SCAN": {"without_the_guest": {"neighbours_ang": "2 Cu at 2.471, 9 Cu at 2.529, 1 Cu at 3.018, 1 Cu at 3.081", "bader_charge_e": 0.0}, "neighbours_ang": "2 Cu at 2.509, 2 Cu at 2.553, 2 Cu at 2.559, 2 Cu at 2.576, 2 Cu at 2.585, 1 Cu at 2.592, 1 Cu at 2.982, 1 Cu at 3.022", "move_off_the_site_ang": 0.04, "bader_charge_e": 1.01, "moment_muB": 2.07, "segregation_on_the_coarser_mesh_eV": -0.014}}, {"height_ang": -3.13, "segregation_energy_eV": {"r2SCAN": -0.008, "PBEsol": -0.007, "RPBE": -0.004}, "r2SCAN": {"without_the_guest": {"neighbours_ang": "12 Cu at 2.529", "bader_charge_e": 0.0}, "neighbours_ang": "6 Cu at 2.558, 3 Cu at 2.565, 3 Cu at 2.570", "move_off_the_site_ang": 0.01, "bader_charge_e": 1.02, "moment_muB": 2.01, "segregation_on_the_coarser_mesh_eV": -0.01}}, {"height_ang": -5.19, "segregation_energy_eV": {"r2SCAN": -0.005}, "r2SCAN": {"without_the_guest": {"neighbours_ang": "12 Cu at 2.528", "bader_charge_e": 0.0}, "neighbours_ang": "6 Cu at 2.557, 6 Cu at 2.565", "move_off_the_site_ang": 0.0, "bader_charge_e": 1.01, "moment_muB": 2.01, "segregation_on_the_coarser_mesh_eV": 0.004}}, {"height_ang": -9.32, "segregation_energy_eV": {"r2SCAN": -0.001}, "r2SCAN": {"without_the_guest": {"neighbours_ang": "12 Cu at 2.528", "bader_charge_e": 0.0}, "neighbours_ang": "6 Cu at 2.557, 6 Cu at 2.565", "move_off_the_site_ang": 0.0, "bader_charge_e": 1.01, "moment_muB": 2.01, "segregation_on_the_coarser_mesh_eV": 0.002}}, {"height_ang": -11.39, "role": "the reference", "stands_at_eV": 0.0, "r2SCAN": {"without_the_guest": {"neighbours_ang": "12 Cu at 2.528", "bader_charge_e": 0.0}, "neighbours_ang": "6 Cu at 2.557, 6 Cu at 2.565", "move_off_the_site_ang": 0.0, "bader_charge_e": 1.01, "moment_muB": 2.01}}], "change_in_the_fault's_energy_for_each_percent_of_those_sites_mJ_per_m2": {"about": "It's an estimate for dilute guests spread at random, with no segregation. One part sums the energies on the 6 atomic planes of Cu nearest the fault, and is uncertain by about 0.9, from the reference alone. The other is from the fault's own stress, as each per cent changes the lattice by +0.112%, taken as alike along all axes.", "r2SCAN": -1.0, "its_parts": {"from_the_sites": -2.0, "from_the_lattice": 0.9}}, "relaxation_volume_at_the_reference_from_the_cell's_pressure_r2SCAN_ang3": 3.8, "clean_fault_r2SCAN": {"energy_mJ_per_m2": 187, "expansion_along_the_normal_ang": 0.06, "volume_for_each_site_ang3": 11.46}, "perfect_crystal_r2SCAN": {"space_group": "Fm-3m (225)", "unstrained_cell_to_which_the_indices_refer": {"a_ang": 3.576, "b_ang": 3.576, "c_ang": 3.576, "alpha": 90.0, "beta": 90.0, "gamma": 90.0}, "bulk_modulus_at_fixed_shape_and_sites_GPa": 162}, "structures_r2SCAN": {"about": "The atoms are those nearest the guest, in Å from it, with z along the fault's normal.", "cell_ang": [[7.585, -4.379, 0.0], [0.0, 8.759, 0.0], [-0.594, -0.343, 22.775]], "at_a_height_of_-1.06_ang": ["V 0.000 0.000 0.000", "Cu -0.620 1.139 2.148", "Cu 0.676 -1.107 2.148", "Cu 1.272 -2.213 -0.021", "Cu -1.281 2.208 -0.021", "Cu 1.270 2.222 -0.045", "Cu 2.559 -0.011 -0.045", "Cu -1.300 -2.224 -0.042", "Cu -2.576 -0.014 -0.042", "Cu -0.010 1.471 -2.125", "Cu 1.269 -0.744 -2.125", "Cu -1.286 -0.742 -2.125", "Cu -1.852 -1.069 2.079", "Cu 1.905 1.100 2.072", "Cu 2.507 1.448 -2.102", "Cu -0.008 -2.910 -2.097", "Cu -2.524 1.449 -2.097", "Cu -0.596 -3.264 2.092", "Cu -3.125 1.116 2.092", "Cu 3.186 -1.081 2.091", "Cu 0.656 3.300 2.091", "Cu -0.604 -0.349 4.173", "Cu -1.876 3.317 2.099", "Cu 1.935 -3.283 2.099", "Cu 3.776 2.180 -0.038", "Cu -0.010 4.380 -0.034", "Cu 3.788 -2.198 -0.034", "Cu -1.269 3.654 -2.106", "Cu 2.530 -2.926 -2.106", "Cu 3.794 -0.744 -2.111"], "at_the_reference": ["V 0.000 0.000 0.000", "Cu 1.279 2.215 0.000", "Cu 2.557 0.000 0.000", "Cu -1.279 -2.215 0.000", "Cu 1.279 -2.215 0.000", "Cu -2.557 0.000 0.000", "Cu -1.279 2.215 0.000", "Cu -1.280 -0.739 -2.095", "Cu 1.280 0.739 2.095", "Cu -1.280 0.739 2.096", "Cu 0.000 1.478 -2.096", "Cu 0.000 -1.478 2.096", "Cu 1.280 -0.739 -2.096", "Cu 2.520 -1.454 2.066", "Cu 0.000 -2.909 -2.066", "Cu 0.000 2.909 2.066", "Cu -2.520 1.454 -2.066", "Cu -2.520 -1.455 2.066", "Cu 2.520 1.455 -2.066", "Cu 3.793 2.190 0.000", "Cu 0.000 4.379 0.000", "Cu 3.793 -2.190 0.000", "Cu 3.800 -0.735 -2.073", "Cu -2.537 2.923 2.073", "Cu -1.263 3.659 -2.073", "Cu -1.263 -3.659 2.073", "Cu 1.263 3.659 -2.073", "Cu 1.263 -3.659 2.073", "Cu 2.537 -2.923 -2.073", "Cu -3.800 0.735 2.073"]}, "run_times": ["r²SCAN relaxation of the perfect crystal, in the DFT code (1 atoms): 12 s on 8 vCPUs (AMD EPYC).", "r²SCAN single points of the perfect crystal, in the DFT code (11 atoms): 170 s on 8 vCPUs (AMD EPYC).", "r²SCAN relaxations and single points along a slip, in the DFT code, 2 runs (11 atoms): 108 to 1,056 s each on 16 vCPUs (AMD EPYC).", "a search of a guest's sites and forms on the learned potential PET-MAD (132 atoms): 46 s on 16 vCPUs (Intel Xeon).", "r²SCAN runs of the wide cell without a guest, in the DFT code, 2 runs (132 atoms): 133 to 477 s each on 16 vCPUs (AMD EPYC).", "r²SCAN relaxation and single point of a guest at one site, in the DFT code, 4 runs (132 atoms): 870 to 1,324 s each on 32 vCPUs (AMD EPYC, Intel Xeon).", "r²SCAN relaxation and single point of a guest at one site, in the DFT code (132 atoms): 918 s on 16 vCPUs (AMD EPYC).", "PBEsol search for the perfect crystal's volume, in the DFT code (1 atoms): 4 s on 8 vCPUs (AMD EPYC).", "PBEsol single points on r²SCAN's structures, in the DFT code, 3 runs (132 atoms): 648 to 980 s each on 16 vCPUs (AMD EPYC).", "RPBE search for the perfect crystal's volume, in the DFT code (1 atoms): 6 s on 8 vCPUs (AMD EPYC).", "RPBE single points on r²SCAN's structures, in the DFT code, 3 runs (132 atoms): 535 to 1,001 s each on 16 vCPUs (AMD EPYC)."]}